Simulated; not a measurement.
{"series": "B in conducting borides, oxides and phosphides, at vacancies", "what_changes": "the host", "about": "These values are gathered from the members' own records, and the series may have further members that aren't given here. A pair of members is compared in the methods that have both. The methods disagree on it if two put it in opposite orders, each by more than any stated margin, and it's otherwise too close to tell if one is within that margin. Signs are counted likewise. A percentage is null where the mean size is within the margin. Agreement between methods doesn't show that they're right.", "quantities": [{"quantity": "the static solution energy from the guest's element, with the removed atom going to its own pure element, in eV", "methods_and_checks": ["The guest's element is taken as α-rhombohedral B. Calculated in VASP, in an ideal crystal, at r²SCAN's structures, which began from learned potentials' searches. The other methods are single points. We found no sound measurement for this sort of guest and host, so these values are unchecked."], "members": [{"member": "MoP (Mo site)", "r²SCAN": 3.95, "r²SCAN+rVV10": 4.03, "PBEsol": 3.96, "RPBE": 3.69}, {"member": "MoP (P site)", "r²SCAN": 1.25, "r²SCAN+rVV10": 1.27, "PBEsol": 1.21, "RPBE": 1.03}, {"member": "RuO₂ (O site)", "note": "Its own record lists a doubt.", "r²SCAN": 1.79, "r²SCAN+rVV10": 2.0, "PBEsol": 2.21, "RPBE": 1.39}, {"member": "RuO₂ (Ru site)", "note": "Its own record lists a doubt.", "r²SCAN": -1.12, "r²SCAN+rVV10": -1.07, "PBEsol": -1.2, "RPBE": -1.59}, {"member": "IrO₂ (Ir site)", "r²SCAN": -1.46, "r²SCAN+rVV10": -1.45, "PBEsol": -1.49, "RPBE": -1.84}, {"member": "IrO₂ (O site)", "note": "That vacancy isn't a plain one: with the guest a host atom leaves its site.", "r²SCAN": 2.43, "r²SCAN+rVV10": 2.52, "PBEsol": 2.57, "RPBE": 1.97}], "agreement": {"margin": 0.03, "all methods": {"on_each_member's_sign": {"agree": 6, "disagree": 0}, "on_each_pair's_order": {"agree": 15, "disagree": 0}}, "r²SCAN+rVV10 against r²SCAN": {"on_each_member's_sign": {"agree": 6, "disagree": 0}, "on_each_pair's_order": {"agree": 15, "disagree": 0}, "mean_difference": 0.0767, "mean_absolute_difference_as_percent_of_the_mean_size": 3.8, "mean_absolute_difference_in_changes_between_members_as_percent_of_their_mean_size": 3.2}, "PBEsol against r²SCAN": {"on_each_member's_sign": {"agree": 6, "disagree": 0}, "on_each_pair's_order": {"agree": 15, "disagree": 0}, "mean_difference": 0.07, "mean_absolute_difference_as_percent_of_the_mean_size": 6.0, "mean_absolute_difference_in_changes_between_members_as_percent_of_their_mean_size": 8.1}, "RPBE against r²SCAN": {"on_each_member's_sign": {"agree": 6, "disagree": 0}, "on_each_pair's_order": {"agree": 15, "disagree": 0}, "mean_difference": -0.365, "mean_absolute_difference_as_percent_of_the_mean_size": 18.3, "mean_absolute_difference_in_changes_between_members_as_percent_of_their_mean_size": 4.9}}}, {"quantity": "the static binding energy of an interstitial guest to the vacancy, positive where they attract, in eV", "methods_and_checks": ["Calculated in VASP, in an ideal crystal, at r²SCAN's structures, which began from learned potentials' searches. The other methods are single points. We found no sound measurement for this sort of guest and host, so these values are unchecked."], "members": [{"member": "MoP (Mo site)", "r²SCAN": 0.82, "r²SCAN+rVV10": 0.82, "PBEsol": 0.75, "RPBE": 0.76}, {"member": "MoP (P site)", "r²SCAN": 4.41, "r²SCAN+rVV10": 4.5, "PBEsol": 4.28, "RPBE": 4.1}, {"member": "RuO₂ (O site)", "note": "Its own record lists a doubt.", "r²SCAN": 0.12, "r²SCAN+rVV10": 0.15, "PBEsol": 0.18, "RPBE": 0.12}, {"member": "RuO₂ (Ru site)", "note": "Its own record lists a doubt.", "r²SCAN": 2.86, "r²SCAN+rVV10": 3.02, "PBEsol": 2.73, "RPBE": 2.26}, {"member": "IrO₂ (Ir site)", "r²SCAN": 4.78, "r²SCAN+rVV10": 4.91, "PBEsol": 4.57, "RPBE": 3.99}, {"member": "IrO₂ (O site)", "note": "That vacancy isn't a plain one: with the guest a host atom leaves its site.", "r²SCAN": 0.59, "r²SCAN+rVV10": 0.65, "PBEsol": 0.95, "RPBE": 0.79}], "agreement": {"margin": 0.03, "all methods": {"on_each_member's_sign": {"agree": 6, "disagree": 0}, "on_each_pair's_order": {"agree": 13, "disagree": 2}}, "r²SCAN+rVV10 against r²SCAN": {"on_each_member's_sign": {"agree": 6, "disagree": 0}, "on_each_pair's_order": {"agree": 15, "disagree": 0}, "mean_difference": 0.0783, "mean_absolute_difference_as_percent_of_the_mean_size": 3.5, "mean_absolute_difference_in_changes_between_members_as_percent_of_their_mean_size": 3.1}, "PBEsol against r²SCAN": {"on_each_member's_sign": {"agree": 6, "disagree": 0}, "on_each_pair's_order": {"agree": 14, "disagree": 1}, "mean_difference": -0.02, "mean_absolute_difference_as_percent_of_the_mean_size": 7.1, "mean_absolute_difference_in_changes_between_members_as_percent_of_their_mean_size": 9.5}, "RPBE against r²SCAN": {"on_each_member's_sign": {"agree": 6, "disagree": 0}, "on_each_pair's_order": {"agree": 13, "disagree": 1, "too_close_to_tell": 1}, "mean_difference": -0.26, "mean_absolute_difference_as_percent_of_the_mean_size": 14.4, "mean_absolute_difference_in_changes_between_members_as_percent_of_their_mean_size": 19.0}}}]}